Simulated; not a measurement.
{"title": "Ordered monolayers of R–SO₃H (R = octadecyl) on bare β-Ga₂O₃(010)", "method": "Plane-wave PAW DFT in VASP 6.6.1, at 0 K with no vibrations. rev-vdW-DF2 relaxed the structures, and r²SCAN+rVV10, optB88-vdW and BEEF-vdW are single points on those. The three vdW-DFs use VASP's recommended PAW datasets at 500 eV, and r²SCAN+rVV10 harder ones at 600 eV. The single points have real-space projectors, a dipole correction and on a metal a finer mesh of k-points than the relaxations. Smearing is Gaussian, of 0.15 eV on a metal and otherwise 0.03, and energies are extrapolated to none. At each density, rigid molecules with extended chains were packed from random starts, the learned potential PET-MAD-S with D3 relaxed and varied the best of those, and DFT relaxed the lowest few. The free molecule is the lowest of up to four conformers, with its chain extended. A second search on the potential began from the lowest arrangements of the heads and their protons that it had found with ethyl tails.", "known_errors": "This kind of calculation missed our marks against measured monolayers, each of which was compared at its measured density, or else at the one with the lowest energy per molecule. For 33 layers the change of work function was off by 0.5 to 0.6 eV (69 to 87%, by the functional), mostly too negative, which is about as poor as guessing one value. Only 8 of those were measured from a clean face, and there rev-vdW-DF2 was off by 0.4 eV (56%). The tilts of 22 were off by 23° (109%), mostly too large. The thicknesses of 13 were off by 18%, and the densities of 18 by 19%, both mostly too small. The energies are unchecked. A second, harder search of 55 random layers found a packing over 0.1 eV lower for 3 of them, by up to 0.3 eV (16%). It moved their changes of work function, which depend strongly on the packing, by about 0.14 eV (12%) on average, and by up to 1.6 eV. Finer k-points moved 16 layers' energies by at most 0.02 eV (0.3% on average). The layer is a perfect crystal with at most three molecules in its cell, on a flat face. So small a cell can space the heads unevenly, which overstates a layer's crowding. A real layer has disordered chains, domains and pinholes, and may rebuild the face, as thiolates do on Cu, Ag and Au by binding adatoms. The search started from the stated form of the head, with acidic protons free to move, so another form may be lower. No barrier to forming the layer, or to its falling apart, was calculated. The energies leave out the entropy that a gas loses on binding, and any solvent, so they don't by themselves say which density forms. ", "face": {"name": "bare β-Ga₂O₃(010)", "made": "The slab was cut from the bulk crystal, with 6 planes, of which the lowest 2 are held. Its back is bare and relaxed. It keeps the lattice constants of r²SCAN+rVV10, and was relaxed again in each layer's own cell.", "known_error": "The values are for the face as it was prepared, unless a doubt says otherwise. "}, "molecule": {"formula": "C₁₈H₃₈O₃S", "smiles": "OS(=O)(=O)CCCCCCCCCCCCCCCCCC", "R": "octadecyl"}, "equation": "R–SO₃H → RSO₃* + H*", "notation": "* marks what is on the face, and a negative energy is downhill from the clean face and the gas. The H* is on one of the face's anions. A tilt is from the face's normal, and the thickness runs from the clean face's highest atom to each molecule's highest, both other than H, and is averaged over the cell's molecules. The change of work function is that of the vacuum level over the face, against that under the slab. It leaves out band bending.", "layers": [{"molecules_per_nm²": 4.37, "area_per_molecule_Å²": 22.9, "molecules_in_the_cell": 3, "k_points": "2×3", "energy_of_the_equation_per_molecule_eV": {"rev-vdW-DF2": -4.12, "r²SCAN+rVV10": -4.47, "optB88-vdW": -4.89}, "energy_per_area_in_rev-vdW-DF2_eV_per_nm²": -18.0, "tilt_of_each_tail_degrees": [37, 37, 37], "thickness_Å": 20.9, "gauche_bonds_within_the_cell's_tails": 0, "each_molecule's_bonds_to_the_face_Å": ["O–Ga 2.01", "O–Ga 1.91, O–Ga 1.92", "O–Ga 2.05"], "packings_relaxed_with_the_potential": 480, "DFT's_other_packings_above_it_eV_per_molecule": [0.01, 0.09, 0.1]}, {"molecules_per_nm²": 2.91, "area_per_molecule_Å²": 34.4, "molecules_in_the_cell": 2, "k_points": "2×3", "energy_of_the_equation_per_molecule_eV": {"rev-vdW-DF2": -4.28, "r²SCAN+rVV10": -4.63, "optB88-vdW": -5.02}, "energy_per_area_in_rev-vdW-DF2_eV_per_nm²": -12.4, "tilt_of_each_tail_degrees": [58, 57], "thickness_Å": 15.0, "gauche_bonds_within_the_cell's_tails": 0, "each_molecule's_bonds_to_the_face_Å": ["O–Ga 1.89, O–Ga 1.94", "O–Ga 1.94"], "packings_relaxed_with_the_potential": 480, "DFT's_other_packings_above_it_eV_per_molecule": [0.04, 0.12]}, {"molecules_per_nm²": 1.46, "area_per_molecule_Å²": 68.7, "molecules_in_the_cell": 1, "k_points": "2×3", "energy_of_the_equation_per_molecule_eV": {"rev-vdW-DF2": -4.65, "r²SCAN+rVV10": -5.09, "optB88-vdW": -5.38}, "energy_per_area_in_rev-vdW-DF2_eV_per_nm²": -6.8, "tilt_of_each_tail_degrees": [75], "thickness_Å": 8.1, "gauche_bonds_within_the_cell's_tails": 0, "each_molecule's_bonds_to_the_face_Å": ["O–Ga 1.92, O–Ga 1.98"], "packings_relaxed_with_the_potential": 240, "DFT's_other_packings_above_it_eV_per_molecule": [0.2, 0.4]}], "between_the_densities": {"molecules_per_nm²_with_the_lowest_energy_per_molecule": {"rev-vdW-DF2": 1.46, "r²SCAN+rVV10": 1.46, "optB88-vdW": 1.46, "BEEF-vdW": 1.46}, "one_density_is_within_0.05_eV_of_the_lowest_in_every_method": true, "energy_of_each_added_molecule_eV": {"from 1.46 to 2.91 per nm²": {"rev-vdW-DF2": -3.9, "r²SCAN+rVV10": -4.2, "optB88-vdW": -4.7, "BEEF-vdW": -3.3}}, "note": "An added molecule's energy is a small difference between two layers, which magnifies their errors several times."}, "structure_of_one_layer": {"molecules_per_nm²": 4.37, "cell_Å": [[2.884, 11.854, 0.0], [-5.797, 0.0, 0.0], [0.0, 0.0, 54.0]], "atoms_Å": ["Ga -2.88 7.38 1.37 held", "Ga -0.05 4.48 1.37 held", "Ga 1.46 10.06 1.40 held", "Ga -4.38 1.80 1.40 held", "O -1.26 7.88 1.00 held", "O -1.66 3.98 1.00 held", "O 1.37 8.22 1.04 held", "O -4.30 3.64 1.04 held", "O -4.34 0.07 1.01 held", "O 1.42 11.79 1.01 held", "Ga -1.46 0.98 2.49 held", "Ga -1.47 10.88 2.49 held", "Ga -2.79 4.06 2.47 held", "Ga -0.13 7.80 2.47 held", "O 0.07 2.01 2.72 held", "O -2.99 9.85 2.72 held", "O -2.98 2.07 2.68 held", "O 0.05 9.79 2.68 held", "O 0.10 5.85 2.57 held", "O -3.03 6.01 2.57 held", "Ga -2.93 6.95 4.20", "Ga 0.01 4.92 4.22", "Ga 1.53 9.95 4.25", "Ga -4.46 1.92 4.25", "O -1.30 7.79 4.11", "O -1.62 4.07 4.12", "O 1.29 7.97 4.14", "O -4.22 3.89 4.15", "O -4.32 -0.01 4.13", "O -1.50 0.02 4.14", "Ga -1.45 1.04 5.68", "Ga -1.49 10.82 5.67", "Ga -2.78 4.05 5.68", "Ga -0.15 7.80 5.67", "O 0.15 1.95 5.76", "O -3.08 9.91 5.76", "O -3.02 2.08 5.71", "O 0.08 9.79 5.70", "O 0.05 5.90 5.76", "O -2.98 5.95 5.74", "Ga -2.98 6.94 7.32", "Ga 0.05 4.98 7.40", "Ga 1.44 9.96 7.27", "Ga -4.39 1.90 7.27", "O -1.40 7.85 7.23", "O -1.54 4.04 7.25", "O 1.28 7.99 7.22", "O -4.22 3.88 7.27", "O -1.40 11.81 7.26", "O -1.54 0.04 7.26", "Ga -1.56 1.05 8.80", "Ga -1.41 10.76 8.77", "Ga -2.71 4.00 8.73", "Ga -0.23 7.83 8.75", "O 0.13 1.76 8.75", "O -3.09 10.07 8.76", "O -3.02 2.14 8.74", "O 0.07 9.70 8.71", "O 0.17 6.04 8.91", "O -3.12 5.85 8.86", "O -4.90 3.72 10.30", "S -6.10 3.74 11.18", "O -7.36 3.95 10.38", "O -6.19 2.52 11.97", "C -5.93 5.11 12.31", "C -6.84 4.89 13.52", "C -6.81 6.03 14.53", "C -7.89 5.84 15.59", "C -7.95 6.94 16.65", "C -9.11 6.75 17.62", "C -9.22 7.85 18.68", "C -10.40 7.66 19.63", "C -10.52 8.76 20.69", "C -11.69 8.56 21.65", "C -11.80 9.65 22.71", "C -12.97 9.45 23.67", "C -13.07 10.54 24.74", "C -14.24 10.33 25.70", "C -14.34 11.42 26.77", "C -15.50 11.20 27.75", "C -15.59 12.28 28.83", "C -16.75 12.05 29.80", "H -6.18 6.02 11.74", "H -4.86 5.14 12.56", "H -6.56 3.95 14.02", "H -7.88 4.76 13.16", "H -6.96 7.00 14.01", "H -5.81 6.09 15.00", "H -8.87 5.78 15.08", "H -7.75 4.86 16.09", "H -6.99 6.97 17.22", "H -8.03 7.93 16.16", "H -10.06 6.70 17.05", "H -9.02 5.77 18.12", "H -9.31 8.84 18.18", "H -8.28 7.89 19.26", "H -10.31 6.67 20.13", "H -11.34 7.61 19.04", "H -10.61 9.74 20.19", "H -9.57 8.81 21.27", "H -12.63 8.51 21.07", "H -11.59 7.57 22.14", "H -11.90 10.64 22.21", "H -10.85 9.70 23.28", "H -13.91 9.40 23.10", "H -12.87 8.46 24.16", "H -13.17 11.52 24.25", "H -12.12 10.58 25.31", "H -15.19 10.29 25.13", "H -14.14 9.34 26.19", "H -14.44 12.41 26.29", "H -13.39 11.46 27.34", "H -15.40 10.21 28.22", "H -16.45 11.17 27.18", "H -14.64 12.31 29.40", "H -15.69 13.27 28.35", "H -16.64 11.09 30.33", "H -17.71 12.02 29.26", "H -16.81 12.84 30.56", "O 0.18 10.49 12.08", "S -0.02 11.69 11.32", "O 1.19 11.98 10.46", "O -1.26 11.69 10.45", "C -0.25 13.08 12.40", "C -1.21 12.75 13.54", "C -1.26 13.90 14.55", "C -2.35 13.70 15.60", "C -2.38 14.80 16.66", "C -3.53 14.63 17.66", "C -3.58 15.72 18.73", "C -4.74 15.55 19.70", "C -4.81 16.64 20.76", "C -5.99 16.47 21.73", "C -6.07 17.56 22.80", "C -7.24 17.38 23.76", "C -7.33 18.46 24.83", "C -8.49 18.26 25.79", "C -8.59 19.35 26.87", "C -9.75 19.14 27.84", "C -9.85 20.22 28.91", "C -11.02 19.99 29.88", "H -0.60 13.91 11.77", "H 0.77 13.32 12.75", "H -0.89 11.82 14.05", "H -2.22 12.58 13.13", "H -1.44 14.85 14.01", "H -0.27 14.00 15.04", "H -3.33 13.65 15.09", "H -2.21 12.72 16.09", "H -1.41 14.82 17.21", "H -2.46 15.79 16.17", "H -4.49 14.61 17.11", "H -3.45 13.64 18.15", "H -3.64 16.71 18.24", "H -2.62 15.73 19.29", "H -4.68 14.56 20.19", "H -5.70 15.54 19.13", "H -4.88 17.64 20.28", "H -3.86 16.66 21.34", "H -6.93 16.45 21.15", "H -5.91 15.48 22.22", "H -6.14 18.55 22.31", "H -5.12 17.58 23.37", "H -8.18 17.35 23.18", "H -7.16 16.38 24.25", "H -7.41 19.46 24.34", "H -6.38 18.49 25.40", "H -9.44 18.23 25.22", "H -8.40 17.27 26.28", "H -8.69 20.34 26.38", "H -7.64 19.38 27.43", "H -9.64 18.15 28.33", "H -10.70 19.09 27.27", "H -8.91 20.26 29.48", "H -9.96 21.21 28.42", "H -10.91 19.03 30.41", "H -11.98 19.96 29.33", "H -11.09 20.79 30.63", "O -1.44 8.07 10.38", "S -2.71 7.80 11.16", "O -3.90 8.20 10.34", "O -2.81 6.48 11.73", "C -2.64 9.00 12.49", "C -3.71 8.71 13.55", "C -3.80 9.85 14.56", "C -4.97 9.68 15.53", "C -5.09 10.81 16.55", "C -6.26 10.63 17.52", "C -6.36 11.75 18.56", "C -7.52 11.55 19.54", "C -7.62 12.65 20.60", "C -8.78 12.46 21.57", "C -8.87 13.55 22.63", "C -10.04 13.36 23.60", "C -10.13 14.45 24.67", "C -11.30 14.25 25.63", "C -11.39 15.33 26.71", "C -12.55 15.12 27.68", "C -12.63 16.17 28.79", "C -13.80 15.93 29.75", "H -2.79 9.98 12.02", "H -1.61 8.96 12.89", "H -3.48 7.76 14.06", "H -4.68 8.59 13.05", "H -3.91 10.81 14.02", "H -2.85 9.93 15.13", "H -5.91 9.62 14.94", "H -4.88 8.71 16.06", "H -4.14 10.89 17.13", "H -5.19 11.78 16.02", "H -7.20 10.58 16.94", "H -6.16 9.66 18.03", "H -6.46 12.72 18.05", "H -5.41 11.80 19.13", "H -7.43 10.57 20.03", "H -8.47 11.51 18.97", "H -7.71 13.64 20.10", "H -6.67 12.69 21.17", "H -9.73 12.43 21.00", "H -8.70 11.47 22.06", "H -8.95 14.54 22.14", "H -7.92 13.58 23.21", "H -10.99 13.33 23.02", "H -9.96 12.37 24.09", "H -10.21 15.44 24.19", "H -9.18 14.47 25.25", "H -12.25 14.23 25.05", "H -11.22 13.26 26.11", "H -11.47 16.32 26.24", "H -10.44 15.35 27.29", "H -12.47 14.11 28.14", "H -13.50 15.11 27.11", "H -11.68 16.17 29.35", "H -12.72 17.17 28.33", "H -13.71 14.96 30.25", "H -14.76 15.93 29.21", "H -13.85 16.71 30.52", "H 0.46 2.37 9.47", "H -4.15 5.94 9.11", "H -3.41 9.43 9.48"]}, "run_times": ["rev-vdW-DF2 relaxation of a molecule in VASP, with the learned potential PET-MAD-S choosing the steps, 3 runs (60 atoms): 833 to 1,070 s each on 32 vCPUs (AMD EPYC).", "single points of a molecule in VASP, in rev-vdW-DF2, optB88-vdW, BEEF-vdW (60 atoms): 626 s on 32 vCPUs (AMD EPYC).", "single points of a molecule in VASP, in r²SCAN+rVV10 (60 atoms): 760 s on 32 vCPUs (AMD EPYC).", "search over packings with the learned potential PET-MAD-S and D3, 12 runs (84 to 240 atoms): 821 to 3,734 s each on 32 vCPUs (AMD EPYC).", "rev-vdW-DF2 relaxation in VASP, with the learned potential PET-MAD-S choosing the steps, 14 runs (60 to 240 atoms): 532 to 3,346 s each on 32 vCPUs (AMD EPYC, Intel Xeon).", "single points in VASP, in rev-vdW-DF2, optB88-vdW, BEEF-vdW, 4 runs (60 to 240 atoms): 1,034 to 2,517 s each on 32 vCPUs (AMD EPYC, Intel Xeon).", "single points in VASP, in r²SCAN+rVV10, 4 runs (60 to 240 atoms): 4,879 to 7,723 s each on 32 vCPUs (AMD EPYC, Intel Xeon).", "single points in VASP, in rev-vdW-DF2, with spin, 3 runs (120 to 240 atoms): 1,169 to 1,623 s each on 32 vCPUs (AMD EPYC, Intel Xeon).", "search over packings with the learned potential PET-MAD-S and D3, 6 runs (72 to 120 atoms): 344 to 837 s each on 16 vCPUs (AMD EPYC, Intel Xeon)."]}